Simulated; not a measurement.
{"material": "I-43m Li₃NbO₄(100) on F-43m BN(100)", "family": "junctions of semiconductors and insulators", "design": {"substrate": "BN F-43m", "film": "Li3NbO4", "fit": 1}, "method": "One abrupt interface between two stoichiometric slabs in vacuum, at 0 K, with the film strained to the substrate. Indices are on the axes of each space group's standard setting. Each crystal was relaxed beforehand in r²SCAN+rVV10 in VASP. The learned potential PET-MAD ranked its faces and endings, and with D3 chose the arrangement, and but for magnetic metals and some other magnets set the film's thinning and inner displacements and each slab's far face, which DFT holds as they are. r²SCAN+rVV10 in our DFT code (PAW, 480 eV, dipole correction) relaxed up to 6 Å on each side of the interface, and the same atoms of each slab alone, for up to three pairs of endings. The values are those of the pair with the highest work of separation less the cost of its two cuts, which is the potential's less what the bare slabs gain in DFT. Band edges are those of the unstrained bulk crystals in HSE06, plus any spin–orbit shift from r²SCAN in VASP, lined up by the atoms' potentials in each slab's middle, and followed to the interface along any field there.", "check_against_measurements": {"summary": "The valence offsets were compared with published measurements on 103 pairs, whatever face was measured, and the conduction offsets on 40, many of them derived from measured gaps. They were 0.91 and 0.93 eV off (root mean square). Half of the valence offsets were within 0.38 eV, but 19 missed by over 1 eV, and the worst by 3.9 eV. Sorted afterwards, those with a face that is said to be made neutral by a partly filled plane, or with a warning of a field, did no better than predicting no change, and those with a gap of over 6 eV were about 1.2 eV off. The work and the dipole are unchecked. About a fifth of the library was added after this comparison: most of its magnets, ordered alloys and semimetals, every crystal of over 24 atoms, and those with Pr, Nd or a noble gas.", "properties": {"valence offset": {"bar": "missed, with a mean error in a change of 0.92 eV, against a bar of 0.35 and 1.76 for predicting no change", "least_change_taken_as_resolved": "0.95 eV"}, "conduction offset": {"bar": "missed, with a mean error in a change of 0.70 eV, against a bar of 0.35 and 1.42 for predicting no change", "least_change_taken_as_resolved": "0.95 eV"}}}, "known_limit": "Our DFT code often warns that a k-mesh, which is shifted off Γ, lacks the crystal's symmetry. For 107 bulk crystals with that warning, the HSE06 gaps were within 0.1 eV of VASP's. Its effect on the slabs is untested.", "warnings": ["Only those faces of Li₃NbO₄ that have small cells were tried, so it may have one of lower energy.", "Nothing tests how far the two crystals would react in time, or whether this interface could be grown. Other faces, endings or oxygen contents can give very different values."], "caution": "Some of these results are doubtful; see the notes after them.", "substrate": {"formula": "BN", "space_group": "F-43m", "lattice_lengths_A": [3.611, 3.611, 3.611], "face": "(100)", "cells_in_the_ending": 2, "outer_planes_before_relaxing": "B, N₂ at 0.9 Å, B₂ at 1.8 Å, N₂ at 2.7 Å", "on_the_relaxed_bare_face": "each element's outermost atom lies at a depth of 0.0 Å for B and 0.4 Å for N", "hse06_gap_eV": 5.79, "r2scan_rvv10_gap_without_spin_orbit_coupling_eV": 4.96, "spin_orbit_coupling_included": false, "bare_ionisation_energy_eV": 6.3, "bare_electron_affinity_eV": 0.51}, "film": {"formula": "Li3NbO4", "space_group": "I-43m", "lattice_lengths_A": [8.359, 8.359, 8.359], "face": "(100)", "cells_in_the_ending": 1, "outer_planes_before_relaxing": "Li₆Nb₂O₈, Li₆Nb₂O₈ at 2.3 Å", "on_the_relaxed_bare_face": "each element's outermost atom lies at a depth of 0.0 Å for O, 0.1 Å for Li and 0.4 Å for Nb", "note": "The lattice lengths are the unstrained crystal's, and the bare levels the strained film's.", "hse06_gap_eV": 5.48, "r2scan_rvv10_gap_without_spin_orbit_coupling_eV": 4.44, "spin_orbit_coupling_included": true, "bare_ionisation_energy_eV": 7.17, "bare_electron_affinity_eV": 1.68}, "fit": "1 cell of Li₃NbO₄(100) on 10 of BN(100), with [001] along [02-1], in 65.2 Å² and 320 atoms; the film is strained by −3.4% and −3.4% in the plane and +3.7% along its normal", "values": {"valence_offset_eV": -2.76, "conduction_offset_eV": -3.06, "work_of_separation_J_per_m2": 1.92, "shortest_distance_across_A": 1.39, "interface_dipole_eV": -1.89, "alignment": "staggered (type II), with the lower conduction edge in Li₃NbO₄ and the higher valence edge in BN"}, "standard_errors": {}, "definitions": {"valence_offset_eV": "The film's valence edge less the substrate's.", "conduction_offset_eV": "The film's conduction edge less the substrate's.", "work_of_separation_J_per_m2": "The energy to part the interface into two relaxed slabs, with the film still strained.", "shortest_distance_across_A": "The shortest distance between an atom of the substrate and one of the film.", "interface_dipole_eV": "How far joining raises the film's levels against the substrate's, from where a common vacuum level puts them."}, "search": ["the learned potential PET-MAD, with D3's dispersion, relaxed 32 placings of 2 pairs of endings, and has a work of separation of 2.23 J/m² for this one", "BN(100) is made neutral by a partly filled outer plane, and ends, before relaxing and in 2 cells of its face, in B, N₂ at 0.9 Å, B₂ at 1.8 Å, N₂ at 2.7 Å", "Li₃NbO₄ ends, before relaxing and in one cell of its face, in Li₆Nb₂O₈, Li₆Nb₂O₈ at 2.3 Å"], "other_endings": [], "bonding": "shortest distance across 1.39 Å (O–B, the film's atom first); contacts within 1.17 times their covalent radii and 0.7 Å of both atoms' shortest: O–B 6.1 per nm² at 1.39–1.43 Å, Li–N 9.2 per nm² at 1.88–2.05 Å, Nb–N 3.1 per nm² at 2.27–2.36 Å", "structure": {"cell_A": [[-2.553, 7.659, 0.0], [-7.659, -2.553, 0.0], [0.0, 0.0, 50.4]], "symbols": "B N N B B N N B B N N B B N N B B N N B B N N B B N N B B N N B B N N B B N N B B N N B B N N B B N N B B N N B B N N B B N N B B N N B B N N B B N N B B N N B B N N B B N N B B N N B B N N B B N N B B N N B B N N B B N N B B N N B B N N B B N N B B N N B B N N B B N N B B N N B B N N B B N N B B N N B B N N B B N N B Li Li O O Li Li Li Li O O O O O O Nb Nb Nb Nb O O O O O O Li Li Li Li O O Li Li Li Li O O Li Li Li Li O O O O O O Nb Nb Nb Nb O O O O O O Li Li Li Li O O Li Li Li Li O O Li Li Li Li O O O O O O Nb Nb Nb Nb O O O O O O Li Li Li Li O O Li Li Li Li O O Li Li Li Li O O O O O O Nb Nb Nb Nb O O O O O O Li Li Li Li O O Li Li Li Li O O Li Li Li Li O O O O O O Nb Nb Nb Nb O O O O O O Li Li Li Li O O Li Li", "substrate_atoms": 160, "positions_from_the_learned_potential_A": [[-5.11, 0.0, 7.37], [-5.11, 3.84, 7.75], [-5.11, 1.27, 7.75], [-6.38, 3.83, 8.66], [-6.38, 1.28, 8.66], [-6.37, 2.55, 9.57], [-3.84, 2.55, 9.57], [-5.11, 0.0, 10.47], [-5.11, 2.55, 10.47], [-5.11, 3.83, 11.36], [-5.11, 1.28, 11.36], [-6.38, 3.83, 12.27], [-6.38, 1.28, 12.27], [-6.38, 2.55, 13.17], [-3.83, 2.55, 13.17], [-5.11, 0.0, 14.07], [-5.11, 2.55, 14.07], [-5.11, 3.83, 14.97], [-5.11, 1.28, 14.97], [-3.83, 1.28, 15.88], [-6.38, 1.28, 15.88], [-6.38, 2.55, 16.78], [-3.83, 2.55, 16.78], [-5.11, -0.0, 17.67], [-5.1, 2.56, 17.67], [-5.1, 3.84, 18.55], [-5.11, 1.27, 18.55], [-3.85, 1.28, 19.48], [-6.37, 1.29, 19.47], [-6.34, 2.58, 20.34], [-3.86, 2.56, 20.36], [-5.11, 2.44, 21.03], [-7.66, 2.55, 7.37], [-5.11, -1.27, 7.75], [-7.66, 3.82, 7.75], [-6.38, -1.28, 8.66], [-8.93, 3.83, 8.66], [-8.92, 5.11, 9.57], [-6.4, 5.11, 9.57], [-7.66, 2.55, 10.47], [-7.66, 5.11, 10.47], [-5.11, -1.28, 11.36], [-7.66, 3.83, 11.36], [-6.38, -1.28, 12.27], [-8.94, 3.83, 12.27], [-8.94, 5.11, 13.17], [-6.38, 5.11, 13.17], [-7.66, 2.55, 14.07], [-7.66, 5.11, 14.07], [-5.11, -1.28, 14.97], [-7.66, 3.83, 14.97], [-6.38, 3.83, 15.88], [-8.94, 3.83, 15.88], [-8.94, 5.11, 16.78], [-6.38, 5.11, 16.78], [-7.66, 2.56, 17.67], [-7.66, 5.11, 17.67], [-5.1, -1.27, 18.56], [-7.67, 3.82, 18.55], [-6.37, 3.83, 19.47], [-8.91, 3.89, 19.48], [-8.88, 5.11, 20.37], [-6.41, 5.08, 20.3], [-7.6, 5.21, 21.02], [-0.0, 0.0, 7.37], [-7.66, 1.29, 7.75], [-7.66, -1.28, 7.75], [-1.28, 3.83, 8.66], [-1.28, 1.28, 8.66], [-1.26, 2.55, 9.57], [-6.4, -0.0, 9.57], [-10.21, 5.11, 10.47], [-7.66, 0.0, 10.47], [-7.66, 1.28, 11.36], [-7.66, -1.28, 11.36], [-1.28, 3.83, 12.27], [-1.28, 1.28, 12.27], [-1.28, 2.55, 13.17], [-6.38, 0.0, 13.17], [-7.66, -2.55, 14.07], [-7.66, 0.0, 14.07], [-7.66, 1.28, 14.97], [-7.66, -1.28, 14.97], [-6.38, -1.28, 15.88], [-1.28, 1.28, 15.88], [-1.28, 2.55, 16.78], [-6.38, 0.0, 16.78], [-7.66, -2.55, 17.68], [-7.66, -0.01, 17.68], [-7.66, 1.29, 18.57], [-7.66, -1.29, 18.59], [-6.36, -1.28, 19.48], [-1.28, 1.26, 19.53], [-1.19, 2.54, 20.41], [-6.37, 0.03, 20.37], [-7.6, -0.12, 21.11], [-2.56, 2.55, 7.37], [-2.55, 6.39, 7.75], [-2.55, 3.82, 7.75], [-3.83, 6.38, 8.66], [-3.83, 3.83, 8.66], [-3.82, 5.11, 9.57], [-8.95, 2.55, 9.57], [-2.55, 2.55, 10.47], [-2.55, 5.11, 10.47], [-2.55, 6.38, 11.36], [-2.55, 3.83, 11.36], [-3.83, 6.38, 12.27], [-3.83, 3.83, 12.27], [-3.83, 5.11, 13.17], [-8.94, 2.55, 13.17], [-2.55, 2.55, 14.07], [-2.55, 5.11, 14.07], [-2.55, 6.38, 14.97], [-2.55, 3.83, 14.97], [-1.28, 3.83, 15.88], [-3.83, 3.83, 15.88], [-3.83, 5.11, 16.78], [-8.94, 2.55, 16.78], [-2.55, 2.54, 17.68], [-2.55, 5.11, 17.69], [-2.55, 6.41, 18.59], [-2.54, 3.81, 18.58], [-8.9, 1.21, 19.49], [-3.85, 3.79, 19.47], [-3.83, 5.11, 20.36], [-8.94, 2.55, 20.41], [-2.57, 5.11, 20.71], [-5.11, 5.11, 7.37], [-2.55, 1.29, 7.75], [-5.11, 6.38, 7.75], [-3.83, 1.28, 8.66], [-3.83, -1.28, 8.66], [-3.82, -0.0, 9.57], [-1.29, -0.0, 9.57], [-5.11, 5.11, 10.47], [-2.55, 0.0, 10.47], [-2.55, 1.28, 11.36], [-5.11, 6.38, 11.36], [-3.83, 1.28, 12.27], [-3.83, -1.28, 12.27], [-3.83, 0.0, 13.17], [-1.28, 0.0, 13.17], [-5.11, 5.11, 14.07], [-2.55, 0.0, 14.07], [-2.55, 1.28, 14.97], [-5.11, 6.38, 14.97], [-3.83, 6.38, 15.88], [-3.83, -1.28, 15.88], [-3.83, 0.0, 16.78], [-1.28, 0.0, 16.78], [-5.1, 5.1, 17.67], [-2.55, -0.01, 17.69], [-2.55, 1.28, 18.59], [-5.11, 6.37, 18.58], [-3.86, 6.43, 19.5], [-6.38, 6.34, 19.48], [-3.86, -0.02, 20.39], [-1.35, -0.01, 20.45], [-2.61, -0.0, 21.09], [-3.04, 0.51, 42.98], [-6.86, 5.63, 42.97], [-7.62, 1.21, 43.01], [-2.26, 4.92, 43.03], [-4.39, 4.28, 42.94], [-5.5, 1.86, 42.94], [-3.03, 7.01, 42.95], [-6.86, -0.87, 42.94], [-6.3, 3.66, 42.97], [-3.59, 2.48, 42.97], [-1.13, 1.24, 42.98], [-8.76, 4.89, 42.97], [-4.95, 6.26, 42.7], [-4.94, -0.13, 42.7], [-1.81, 2.96, 42.63], [-8.09, 3.17, 42.63], [-5.11, -0.04, 40.84], [-4.78, 6.17, 40.85], [-8.13, 3.08, 40.77], [-1.76, 3.05, 40.77], [-6.82, -0.75, 40.64], [-3.07, 6.88, 40.64], [-4.32, 4.38, 40.64], [-5.57, 1.75, 40.64], [-0.99, 1.16, 40.58], [-8.9, 4.98, 40.58], [-3.74, 2.53, 40.58], [-6.15, 3.6, 40.58], [-3.07, 0.44, 40.54], [-6.82, 5.69, 40.54], [-7.53, 1.17, 40.42], [-2.36, 4.96, 40.41], [-8.15, 3.04, 38.7], [-1.74, 3.1, 38.7], [-5.02, 6.3, 38.62], [-4.87, -0.16, 38.63], [-6.96, -0.83, 38.57], [-2.93, 6.96, 38.57], [-5.59, 1.91, 38.57], [-4.3, 4.23, 38.57], [-1.16, 1.14, 38.53], [-8.73, 4.99, 38.53], [-6.24, 3.75, 38.53], [-3.65, 2.39, 38.53], [-7.51, 1.16, 38.38], [-2.38, 4.97, 38.38], [-6.94, 5.46, 38.34], [-2.95, 0.67, 38.34], [-2.55, 5.06, 36.51], [-7.34, 1.07, 36.51], [-3.04, 0.5, 36.46], [-6.85, 5.63, 36.46], [-4.26, 4.36, 36.31], [-5.63, 1.78, 36.31], [-6.87, -0.72, 36.31], [-3.02, 6.85, 36.31], [-6.1, 3.72, 36.28], [-3.79, 2.42, 36.27], [-8.84, 5.09, 36.28], [-1.05, 1.05, 36.28], [-8.17, 3.0, 36.21], [-1.71, 3.14, 36.21], [-4.98, 6.28, 36.12], [-4.91, -0.14, 36.12], [-3.05, 0.48, 34.39], [-6.84, 5.66, 34.39], [-7.57, 1.19, 34.3], [-2.32, 4.94, 34.3], [-4.41, 4.28, 34.24], [-5.48, 1.86, 34.24], [-3.05, 7.02, 34.24], [-6.84, -0.88, 34.24], [-6.27, 3.69, 34.2], [-3.62, 2.44, 34.2], [-1.13, 1.2, 34.2], [-8.76, 4.94, 34.2], [-4.96, 6.27, 34.05], [-4.93, -0.13, 34.05], [-1.83, 2.91, 34.0], [-8.06, 3.23, 34.0], [-5.1, -0.05, 32.18], [-4.79, 6.18, 32.17], [-8.14, 3.05, 32.13], [-1.75, 3.08, 32.13], [-6.81, -0.75, 31.98], [-3.08, 6.88, 31.97], [-4.32, 4.39, 31.98], [-5.57, 1.74, 31.98], [-0.99, 1.17, 31.94], [-8.9, 4.97, 31.94], [-3.73, 2.54, 31.94], [-6.16, 3.6, 31.94], [-3.07, 0.44, 31.87], [-6.82, 5.69, 31.87], [-7.53, 1.17, 31.79], [-2.36, 4.96, 31.79], [-8.15, 3.03, 30.05], [-1.73, 3.1, 30.05], [-5.02, 6.3, 29.97], [-4.87, -0.16, 29.97], [-6.97, -0.83, 29.9], [-2.92, 6.96, 29.9], [-5.6, 1.92, 29.9], [-4.29, 4.22, 29.9], [-1.16, 1.14, 29.86], [-8.73, 5.0, 29.86], [-6.24, 3.75, 29.86], [-3.65, 2.38, 29.86], [-7.51, 1.16, 29.71], [-2.38, 4.97, 29.71], [-6.94, 5.46, 29.66], [-2.95, 0.67, 29.66], [-2.55, 5.06, 27.85], [-7.39, 1.05, 27.83], [-3.08, 0.51, 27.79], [-6.87, 5.67, 27.79], [-4.28, 4.37, 27.64], [-5.65, 1.73, 27.6], [-6.88, -0.72, 27.67], [-3.02, 6.86, 27.62], [-6.12, 3.68, 27.66], [-3.81, 2.43, 27.59], [-8.84, 5.11, 27.6], [-1.05, 1.07, 27.6], [-8.18, 2.99, 27.51], [-1.75, 3.14, 27.5], [-4.99, 6.3, 27.54], [-4.99, -0.12, 27.91], [-3.06, 0.6, 25.89], [-6.88, 5.64, 25.85], [-7.61, 1.15, 25.61], [-2.33, 4.98, 25.58], [-4.46, 4.28, 25.71], [-5.58, 1.76, 25.57], [-2.89, 7.15, 25.66], [-6.82, -0.82, 25.13], [-6.26, 3.69, 25.54], [-3.69, 2.41, 25.53], [-1.17, 1.2, 25.46], [-8.67, 5.01, 25.55], [-5.14, 6.44, 25.47], [-5.18, -0.01, 24.21], [-1.85, 2.91, 25.24], [-8.04, 3.26, 25.31], [-5.26, -0.08, 22.38], [-4.67, 6.41, 23.69], [-8.01, 3.0, 23.47], [-2.18, 3.18, 23.44], [-7.33, -0.39, 22.43], [-2.93, 6.8, 23.5], [-4.74, 4.63, 23.37], [-5.16, 1.91, 22.33], [-2.46, 2.42, 21.79], [-7.5, -2.34, 21.99], [-4.09, 2.86, 23.64], [-6.52, 4.11, 23.07], [-2.88, 0.11, 22.49], [-7.53, 5.66, 22.34], [-7.64, 2.28, 21.81], [-2.18, 5.05, 23.37]], "relaxed_positions_A": [[-5.11, 0.0, 7.37], [-5.11, 3.84, 7.75], [-5.11, 1.27, 7.75], [-6.38, 3.83, 8.66], [-6.38, 1.28, 8.66], [-6.37, 2.55, 9.57], [-3.84, 2.55, 9.57], [-5.11, 0.0, 10.47], [-5.11, 2.55, 10.47], [-5.11, 3.83, 11.36], [-5.11, 1.28, 11.36], [-6.38, 3.83, 12.27], [-6.38, 1.28, 12.27], [-6.38, 2.55, 13.17], [-3.83, 2.55, 13.17], [-5.11, 0.0, 14.07], [-5.11, 2.55, 14.07], [-5.11, 3.83, 14.97], [-5.11, 1.28, 14.97], [-3.83, 1.28, 15.88], [-6.38, 1.28, 15.88], [-6.38, 2.55, 16.78], [-3.83, 2.55, 16.78], [-5.11, 0.0, 17.68], [-5.11, 2.56, 17.67], [-5.1, 3.84, 18.56], [-5.11, 1.28, 18.57], [-3.85, 1.29, 19.48], [-6.37, 1.3, 19.48], [-6.35, 2.59, 20.37], [-3.86, 2.56, 20.38], [-5.11, 2.46, 21.03], [-7.66, 2.55, 7.37], [-5.11, -1.27, 7.75], [-7.66, 3.82, 7.75], [-6.38, -1.28, 8.66], [-8.93, 3.83, 8.66], [-8.92, 5.11, 9.57], [-6.4, 5.11, 9.57], [-7.66, 2.55, 10.47], [-7.66, 5.11, 10.47], [-5.11, -1.28, 11.36], [-7.66, 3.83, 11.36], [-6.38, -1.28, 12.27], [-8.94, 3.83, 12.27], [-8.94, 5.11, 13.17], [-6.38, 5.11, 13.17], [-7.66, 2.55, 14.07], [-7.66, 5.11, 14.07], [-5.11, -1.28, 14.97], [-7.66, 3.83, 14.97], [-6.38, 3.83, 15.88], [-8.94, 3.83, 15.88], [-8.94, 5.11, 16.78], [-6.38, 5.11, 16.78], [-7.66, 2.55, 17.68], [-7.66, 5.1, 17.67], [-5.11, -1.27, 18.57], [-7.67, 3.81, 18.57], [-6.38, 3.83, 19.48], [-8.92, 3.88, 19.48], [-8.89, 5.1, 20.39], [-6.4, 5.07, 20.34], [-7.61, 5.22, 21.01], [-0.0, 0.0, 7.37], [-7.66, 1.29, 7.75], [-7.66, -1.28, 7.75], [-1.28, 3.83, 8.66], [-1.28, 1.28, 8.66], [-1.26, 2.55, 9.57], [-6.4, -0.0, 9.57], [-10.21, 5.11, 10.47], [-7.66, 0.0, 10.47], [-7.66, 1.28, 11.36], [-7.66, -1.28, 11.36], [-1.28, 3.83, 12.27], [-1.28, 1.28, 12.27], [-1.28, 2.55, 13.17], [-6.38, 0.0, 13.17], [-7.66, -2.55, 14.07], [-7.66, 0.0, 14.07], [-7.66, 1.28, 14.97], [-7.66, -1.28, 14.97], [-6.38, -1.28, 15.88], [-1.28, 1.28, 15.88], [-1.28, 2.55, 16.78], [-6.38, 0.0, 16.78], [-7.66, -2.55, 17.68], [-7.66, -0.0, 17.69], [-7.65, 1.28, 18.59], [-7.66, -1.29, 18.6], [-6.37, -1.29, 19.48], [-1.28, 1.27, 19.53], [-1.18, 2.54, 20.44], [-6.36, 0.03, 20.39], [-7.59, -0.12, 21.13], [-2.56, 2.55, 7.37], [-2.55, 6.39, 7.75], [-2.55, 3.82, 7.75], [-3.83, 6.38, 8.66], [-3.83, 3.83, 8.66], [-3.82, 5.11, 9.57], [-8.95, 2.55, 9.57], [-2.55, 2.55, 10.47], [-2.55, 5.11, 10.47], [-2.55, 6.38, 11.36], [-2.55, 3.83, 11.36], [-3.83, 6.38, 12.27], [-3.83, 3.83, 12.27], [-3.83, 5.11, 13.17], [-8.94, 2.55, 13.17], [-2.55, 2.55, 14.07], [-2.55, 5.11, 14.07], [-2.55, 6.38, 14.97], [-2.55, 3.83, 14.97], [-1.28, 3.83, 15.88], [-3.83, 3.83, 15.88], [-3.83, 5.11, 16.78], [-8.94, 2.55, 16.78], [-2.55, 2.55, 17.68], [-2.55, 5.11, 17.69], [-2.56, 6.4, 18.6], [-2.54, 3.81, 18.59], [-8.9, 1.22, 19.5], [-3.85, 3.79, 19.48], [-3.84, 5.11, 20.39], [-8.94, 2.54, 20.44], [-2.58, 5.1, 20.71], [-5.11, 5.11, 7.37], [-2.55, 1.29, 7.75], [-5.11, 6.38, 7.75], [-3.83, 1.28, 8.66], [-3.83, -1.28, 8.66], [-3.82, -0.0, 9.57], [-1.29, -0.0, 9.57], [-5.11, 5.11, 10.47], [-2.55, 0.0, 10.47], [-2.55, 1.28, 11.36], [-5.11, 6.38, 11.36], [-3.83, 1.28, 12.27], [-3.83, -1.28, 12.27], [-3.83, 0.0, 13.17], [-1.28, 0.0, 13.17], [-5.11, 5.11, 14.07], [-2.55, 0.0, 14.07], [-2.55, 1.28, 14.97], [-5.11, 6.38, 14.97], [-3.83, 6.38, 15.88], [-3.83, -1.28, 15.88], [-3.83, 0.0, 16.78], [-1.28, 0.0, 16.78], [-5.11, 5.11, 17.68], [-2.55, 0.0, 17.69], [-2.55, 1.28, 18.6], [-5.11, 6.38, 18.58], [-3.87, 6.42, 19.5], [-6.39, 6.35, 19.48], [-3.87, -0.01, 20.41], [-1.37, -0.0, 20.45], [-2.63, 0.01, 21.09], [-3.02, 0.54, 42.98], [-6.84, 5.67, 42.97], [-7.61, 1.25, 43.02], [-2.25, 4.95, 43.04], [-4.38, 4.32, 42.95], [-5.49, 1.9, 42.94], [-3.02, 7.05, 42.95], [-6.85, -0.83, 42.95], [-6.29, 3.7, 42.97], [-3.58, 2.51, 42.98], [-1.12, 1.28, 42.98], [-8.75, 4.93, 42.98], [-4.94, 6.3, 42.71], [-4.93, -0.09, 42.7], [-1.79, 3.0, 42.64], [-8.07, 3.21, 42.64], [-5.1, -0.0, 40.85], [-4.77, 6.21, 40.85], [-8.12, 3.12, 40.78], [-1.75, 3.09, 40.78], [-6.81, -0.71, 40.64], [-3.05, 6.92, 40.64], [-4.3, 4.42, 40.64], [-5.56, 1.79, 40.65], [-0.98, 1.2, 40.59], [-8.89, 5.01, 40.58], [-3.72, 2.57, 40.59], [-6.14, 3.64, 40.59], [-3.05, 0.48, 40.55], [-6.81, 5.73, 40.55], [-7.52, 1.21, 40.43], [-2.35, 5.0, 40.42], [-8.14, 3.08, 38.71], [-1.72, 3.13, 38.71], [-5.01, 6.33, 38.63], [-4.86, -0.12, 38.63], [-6.95, -0.79, 38.58], [-2.92, 7.0, 38.58], [-5.58, 1.95, 38.58], [-4.29, 4.26, 38.58], [-1.15, 1.18, 38.53], [-8.72, 5.03, 38.53], [-6.23, 3.79, 38.53], [-3.64, 2.42, 38.54], [-7.5, 1.2, 38.39], [-2.37, 5.01, 38.39], [-6.93, 5.5, 38.34], [-2.94, 0.71, 38.34], [-2.54, 5.1, 36.52], [-7.33, 1.11, 36.52], [-3.03, 0.54, 36.47], [-6.84, 5.67, 36.47], [-4.25, 4.4, 36.32], [-5.62, 1.81, 36.32], [-6.86, -0.68, 36.32], [-3.0, 6.89, 36.32], [-6.09, 3.76, 36.28], [-3.78, 2.45, 36.28], [-8.83, 5.13, 36.28], [-1.04, 1.08, 36.28], [-8.16, 3.03, 36.21], [-1.7, 3.18, 36.21], [-4.97, 6.32, 36.13], [-4.9, -0.1, 36.13], [-3.04, 0.52, 34.39], [-6.83, 5.69, 34.39], [-7.56, 1.23, 34.31], [-2.31, 4.98, 34.31], [-4.4, 4.32, 34.24], [-5.46, 1.9, 34.24], [-3.03, 7.06, 34.24], [-6.83, -0.85, 34.24], [-6.26, 3.73, 34.2], [-3.61, 2.48, 34.21], [-1.12, 1.24, 34.21], [-8.75, 4.97, 34.21], [-4.95, 6.3, 34.05], [-4.92, -0.09, 34.05], [-1.82, 2.95, 34.01], [-8.05, 3.26, 34.01], [-5.09, -0.01, 32.18], [-4.78, 6.22, 32.18], [-8.13, 3.09, 32.14], [-1.73, 3.12, 32.14], [-6.8, -0.71, 31.98], [-3.06, 6.92, 31.98], [-4.31, 4.43, 31.98], [-5.56, 1.78, 31.98], [-0.98, 1.2, 31.95], [-8.89, 5.01, 31.94], [-3.72, 2.57, 31.95], [-6.14, 3.64, 31.95], [-3.06, 0.48, 31.88], [-6.81, 5.73, 31.88], [-7.52, 1.21, 31.79], [-2.35, 5.0, 31.79], [-8.14, 3.07, 30.06], [-1.72, 3.14, 30.06], [-5.0, 6.33, 29.97], [-4.86, -0.12, 29.97], [-6.95, -0.79, 29.91], [-2.91, 7.0, 29.91], [-5.59, 1.95, 29.91], [-4.28, 4.26, 29.91], [-1.15, 1.17, 29.87], [-8.72, 5.03, 29.87], [-6.22, 3.79, 29.87], [-3.64, 2.42, 29.87], [-7.5, 1.2, 29.72], [-2.37, 5.01, 29.72], [-6.93, 5.5, 29.67], [-2.94, 0.71, 29.67], [-2.51, 5.11, 27.84], [-7.37, 1.08, 27.83], [-3.06, 0.54, 27.8], [-6.85, 5.71, 27.81], [-4.25, 4.41, 27.65], [-5.63, 1.74, 27.61], [-6.87, -0.69, 27.73], [-3.01, 6.9, 27.62], [-6.1, 3.7, 27.63], [-3.79, 2.47, 27.57], [-8.83, 5.15, 27.55], [-1.03, 1.11, 27.56], [-8.17, 3.02, 27.56], [-1.73, 3.17, 27.52], [-4.96, 6.33, 27.5], [-4.97, -0.09, 27.85], [-3.02, 0.63, 25.85], [-6.87, 5.66, 25.85], [-7.59, 1.2, 25.62], [-2.29, 5.02, 25.61], [-4.46, 4.3, 25.69], [-5.55, 1.69, 25.51], [-2.89, 7.15, 25.61], [-6.81, -0.88, 24.81], [-6.25, 3.71, 25.65], [-3.65, 2.45, 25.54], [-1.15, 1.25, 25.45], [-8.66, 5.03, 25.54], [-5.12, 6.46, 25.47], [-5.12, 0.03, 24.23], [-1.83, 2.97, 25.22], [-8.0, 3.29, 25.26], [-5.21, -0.03, 22.35], [-4.73, 6.37, 23.66], [-7.93, 3.05, 23.44], [-2.18, 3.24, 23.43], [-7.3, -0.36, 22.47], [-2.99, 6.76, 23.49], [-4.8, 4.59, 23.42], [-5.15, 1.96, 22.35], [-2.48, 2.43, 21.79], [-7.6, -2.42, 21.92], [-4.08, 2.85, 23.64], [-6.41, 4.05, 22.63], [-2.88, 0.15, 22.49], [-7.52, 5.7, 22.35], [-7.64, 2.17, 21.81], [-2.12, 5.11, 23.24]], "largest_force_eV_per_A": 0.091}, "notes_on_the_results": {"warnings": ["BN's bare levels, and so the dipole, are those of its partly filled plane, and may be far from a real surface's. So may the line-up, where the crystals hardly bond.", "The joined cell has rearranged, moving an atom of Li in Li₃NbO₄ by 2.4 Å, and another search could end elsewhere.", "The crystals have begun to react or mix, and the values include that. These atoms have lost at least half of their shortest bonds to their own crystal, and are bonded to the other: 2 O of Li₃NbO₄ (from Li to B) and 3 Li of Li₃NbO₄ (from O to N)."]}, "run_times": ["structure search with the learned potential PET-MAD and D3 (320 atoms): 1,856 s on 16 vCPUs (AMD EPYC).", "r²SCAN+rVV10 potentials and edges of a bulk crystal in our DFT code, 2 runs (2 to 32 atoms): 5 to 9 s each on 16 vCPUs (AMD EPYC).", "HSE06 band edges of a bulk crystal in our DFT code (2 atoms): 6 s on 16 vCPUs (AMD EPYC).", "HSE06 band edges of a bulk crystal in our DFT code (32 atoms): 17 s on 60 vCPUs (AMD EPYC).", "r²SCAN+rVV10 relaxation of a slab in our DFT code, 5 runs (160 to 320 atoms): 73 to 1,121 s each on 16 vCPUs (AMD EPYC).", "r²SCAN+rVV10 single point of a slab in our DFT code, 3 runs (160 to 320 atoms): 85 to 474 s each on 16 vCPUs (AMD EPYC, Intel Xeon)."]}